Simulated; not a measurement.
{"material": "F-43m ScNiBi(110) on Pnma Sb₂S₃(100)", "family": "junctions of semiconductors and insulators", "design": {"substrate": "Sb2S3", "film": "ScNiBi", "fit": 1}, "method": "One abrupt interface between two stoichiometric slabs in vacuum, at 0 K, with the film strained to the substrate. Indices are on the axes of each space group's standard setting. Each crystal was relaxed beforehand in r²SCAN+rVV10 in VASP. The learned potential PET-MAD ranked its faces and endings, and with D3 chose the arrangement, and but for magnetic metals and some other magnets set the film's thinning and inner displacements and each slab's far face, which DFT holds as they are. r²SCAN+rVV10 in our DFT code (PAW, 480 eV, dipole correction) relaxed up to 6 Å on each side of the interface, and the same atoms of each slab alone, for up to three pairs of endings. The values are those of the pair with the highest work of separation less the cost of its two cuts, which is the potential's less what the bare slabs gain in DFT. Band edges are those of the unstrained bulk crystals in HSE06, plus any spin–orbit shift from r²SCAN in VASP, lined up by the atoms' potentials in each slab's middle, and followed to the interface along any field there.", "check_against_measurements": {"summary": "The valence offsets were compared with published measurements on 103 pairs, whatever face was measured, and the conduction offsets on 40, many of them derived from measured gaps. They were 0.91 and 0.93 eV off (root mean square). Half of the valence offsets were within 0.38 eV, but 19 missed by over 1 eV, and the worst by 3.9 eV. Sorted afterwards, those with a face that is said to be made neutral by a partly filled plane, or with a warning of a field, did no better than predicting no change, and those with a gap of over 6 eV were about 1.2 eV off. The work and the dipole are unchecked. About a fifth of the library was added after this comparison: most of its magnets, ordered alloys and semimetals, every crystal of over 24 atoms, and those with Pr, Nd or a noble gas.", "properties": {"valence offset": {"bar": "missed, with a mean error in a change of 0.92 eV, against a bar of 0.35 and 1.76 for predicting no change", "least_change_taken_as_resolved": "0.95 eV"}, "conduction offset": {"bar": "missed, with a mean error in a change of 0.70 eV, against a bar of 0.35 and 1.42 for predicting no change", "least_change_taken_as_resolved": "0.95 eV"}}}, "known_limit": "Our DFT code often warns that a k-mesh, which is shifted off Γ, lacks the crystal's symmetry. For 107 bulk crystals with that warning, the HSE06 gaps were within 0.1 eV of VASP's. Its effect on the slabs is untested.", "warnings": ["Spin–orbit coupling may close or invert ScNiBi's gap, which these edges don't allow for, so they may be out by a few tenths of an eV.", "Nothing tests how far the two crystals would react in time, or whether this interface could be grown. Other faces, endings or oxygen contents can give very different values."], "caution": "Some of these results are doubtful; see the notes after them.", "substrate": {"formula": "Sb2S3", "space_group": "Pnma", "lattice_lengths_A": [11.443, 3.839, 11.22], "face": "(100)", "cells_in_the_ending": 1, "outer_planes_before_relaxing": "S, SbS at 0.8 Å, SbS at 1.9 Å, SbS at 2.8 Å", "on_the_relaxed_bare_face": "each element's outermost atom lies at a depth of 0.0 Å for S and 0.7 Å for Sb", "hse06_gap_eV": 1.78, "r2scan_rvv10_gap_without_spin_orbit_coupling_eV": 1.47, "spin_orbit_coupling_included": true, "bare_ionisation_energy_eV": 5.78, "bare_electron_affinity_eV": 4.0}, "film": {"formula": "ScNiBi", "space_group": "F-43m", "lattice_lengths_A": [6.195, 6.195, 6.195], "face": "(110)", "cells_in_the_ending": 1, "outer_planes_before_relaxing": "ScNiBi, ScNiBi at 2.2 Å", "on_the_relaxed_bare_face": "each element's outermost atom lies at a depth of 0.0 Å for Bi, 0.4 Å for Sc and 0.4 Å for Ni", "note": "The lattice lengths are the unstrained crystal's, and the bare levels the strained film's.", "hse06_gap_eV": 0.2, "r2scan_rvv10_gap_without_spin_orbit_coupling_eV": 0.26, "spin_orbit_coupling_included": true, "bare_ionisation_energy_eV": 3.89, "bare_electron_affinity_eV": 3.68}, "fit": "3 cells of ScNiBi(110) on 2 of Sb₂S₃(100), with [1-1-2] along [010], in 86.1 Å² and 179 atoms; the film is strained by +4.6% and +1.2% in the plane and −1.8% along its normal", "values": {"valence_offset_eV": 1.13, "conduction_offset_eV": -0.45, "work_of_separation_J_per_m2": 1.25, "shortest_distance_across_A": 2.16, "interface_dipole_eV": -0.77, "alignment": "straddling (type I), with the lower conduction edge in ScNiBi and the higher valence edge in ScNiBi"}, "standard_errors": {}, "definitions": {"valence_offset_eV": "The film's valence edge less the substrate's.", "conduction_offset_eV": "The film's conduction edge less the substrate's.", "work_of_separation_J_per_m2": "The energy to part the interface into two relaxed slabs, with the film still strained.", "shortest_distance_across_A": "The shortest distance between an atom of the substrate and one of the film.", "interface_dipole_eV": "How far joining raises the film's levels against the substrate's, from where a common vacuum level puts them."}, "search": ["the learned potential PET-MAD, with D3's dispersion, relaxed 32 placings, and has a work of separation of 1.27 J/m² for this one", "Sb₂S₃ ends, before relaxing and in one cell of its face, in S, SbS at 0.8 Å, SbS at 1.9 Å, SbS at 2.8 Å", "ScNiBi ends, before relaxing and in one cell of its face, in ScNiBi, ScNiBi at 2.2 Å"], "other_endings": [], "bonding": "shortest distance across 2.16 Å (Ni–S, the film's atom first); contacts within 1.17 times their covalent radii and 0.7 Å of both atoms' shortest: Ni–S 2.3 per nm² at 2.16–2.30 Å, Sc–S 4.6 per nm² at 2.46–2.58 Å, Ni–Sb 1.2 per nm² at 2.53 Å, Bi–S 1.2 per nm² at 2.89 Å, Sc–Sb 1.2 per nm² at 3.26 Å", "structure": {"cell_A": [[7.678, 0.0, 0.0], [0.0, 11.22, 0.0], [0.0, 0.0, 60.48]], "symbols": "S Sb S S Sb Sb S S Sb S S Sb S S Sb Sb S S Sb S S Sb S S Sb Sb S S Sb S S Sb S S Sb Sb S S Sb S S Sb S S Sb Sb S S Sb S S Sb S S Sb Sb S S Sb S S Sb S S Sb Sb S S Sb S S Sb S S Sb Sb S S Sb S Sc Ni Bi Sc Ni Bi Sc Ni Bi Sc Ni Bi Sc Ni Bi Sc Ni Bi Sc Ni Bi Sc Ni Bi Sc Ni Bi Sc Ni Bi Sc Ni Bi Sc Ni Bi Sc Ni Bi Sc Ni Bi Sc Ni Bi Sc Ni Bi Sc Ni Bi Sc Ni Bi Sc Ni Bi Sc Ni Bi Sc Ni Bi Sc Ni Bi Sc Ni Bi Sc Ni Bi Sc Ni Bi Sc Ni Bi Sc Ni Bi Sc Ni Bi Sc Ni Bi Sc Ni Bi Sc Ni Bi Sc Ni Bi Sc Ni Bi", "substrate_atoms": 80, "positions_from_the_learned_potential_A": [[0.95, 2.08, 7.45], [2.87, 0.43, 8.14], [2.87, 4.95, 8.19], [0.96, 9.77, 9.26], [0.95, 3.83, 9.38], [2.87, 7.6, 10.13], [2.87, 1.31, 10.41], [0.95, 6.25, 11.16], [0.95, 10.8, 11.5], [2.87, 9.02, 12.18], [0.96, 3.47, 13.18], [2.88, 5.22, 13.83], [2.88, 0.68, 14.1], [0.96, 6.98, 14.95], [0.96, 1.95, 15.2], [2.88, 9.27, 15.85], [2.88, 4.24, 16.1], [0.96, 10.54, 16.94], [0.96, 6.0, 17.22], [2.88, 7.75, 17.87], [0.96, 2.14, 18.9], [2.88, 0.39, 19.55], [2.88, 4.93, 19.82], [0.96, 9.85, 20.67], [0.96, 3.66, 20.92], [2.88, 7.56, 21.57], [2.88, 1.37, 21.82], [0.96, 6.29, 22.67], [0.96, 10.83, 22.94], [2.88, 9.08, 23.59], [0.98, 3.45, 24.52], [2.88, 5.24, 25.2], [2.92, 0.56, 25.67], [0.97, 6.92, 26.38], [1.03, 2.02, 26.5], [1.65, 10.91, 29.05], [2.87, 4.18, 27.52], [0.12, 1.67, 29.91], [0.94, 5.93, 28.62], [2.9, 7.66, 29.23], [4.79, 2.08, 7.45], [6.71, 0.43, 8.14], [6.71, 4.95, 8.19], [4.79, 9.77, 9.26], [4.79, 3.83, 9.38], [6.71, 7.6, 10.13], [6.71, 1.31, 10.41], [4.79, 6.25, 11.16], [4.79, 10.8, 11.5], [6.71, 9.02, 12.18], [4.8, 3.47, 13.18], [6.72, 5.22, 13.83], [6.72, 0.68, 14.1], [4.8, 6.98, 14.95], [4.8, 1.95, 15.2], [6.72, 9.27, 15.85], [6.72, 4.24, 16.1], [4.8, 10.54, 16.94], [4.8, 6.0, 17.22], [6.72, 7.75, 17.87], [4.8, 2.14, 18.9], [6.72, 0.39, 19.55], [6.72, 4.93, 19.82], [4.8, 9.85, 20.67], [4.8, 3.66, 20.92], [6.72, 7.56, 21.57], [6.72, 1.37, 21.82], [4.8, 6.29, 22.67], [4.8, 10.83, 22.94], [6.72, 9.08, 23.59], [4.8, 3.44, 24.65], [6.71, 5.36, 25.27], [6.74, 0.64, 25.66], [4.8, 6.95, 26.27], [4.79, 1.95, 26.65], [6.93, 9.67, 27.65], [6.74, 4.23, 27.52], [5.13, 10.72, 28.88], [4.72, 5.85, 28.45], [6.65, 7.68, 29.29], [6.65, 10.79, 52.71], [1.5, 0.51, 52.66], [4.01, 1.52, 53.03], [2.69, 10.86, 50.76], [2.7, 8.06, 50.72], [0.11, 1.55, 50.69], [6.54, 10.87, 48.56], [1.42, 0.57, 48.55], [1.4, 9.02, 48.57], [2.7, 10.87, 46.43], [2.7, 8.05, 46.42], [0.12, 1.54, 46.43], [1.42, 3.39, 44.28], [1.42, 0.57, 44.27], [1.4, 9.02, 44.28], [2.7, 10.87, 42.13], [5.26, 0.57, 42.12], [0.12, 1.54, 42.13], [6.53, 10.87, 39.98], [1.42, 0.57, 39.97], [3.96, 1.54, 39.98], [2.7, 10.87, 37.83], [2.7, 8.05, 37.82], [0.12, 1.54, 37.83], [6.52, 10.86, 35.67], [1.43, 0.57, 35.71], [1.41, 9.03, 35.66], [2.75, 10.95, 33.56], [2.74, 8.07, 33.52], [0.09, 1.53, 33.58], [6.35, 11.05, 30.98], [1.38, 0.6, 31.46], [1.23, 9.17, 31.61], [1.53, 3.31, 52.71], [4.06, 4.25, 52.66], [6.56, 5.26, 53.03], [5.25, 3.38, 50.76], [5.26, 0.58, 50.72], [2.67, 5.29, 50.69], [1.42, 3.39, 48.56], [3.98, 4.31, 48.55], [3.96, 1.54, 48.57], [5.25, 3.39, 46.43], [5.26, 0.57, 46.42], [2.68, 5.28, 46.43], [3.97, 7.13, 44.28], [3.98, 4.31, 44.27], [3.96, 1.54, 44.28], [5.25, 3.39, 42.13], [0.14, 4.31, 42.12], [2.68, 5.28, 42.13], [1.42, 3.39, 39.98], [3.98, 4.31, 39.97], [6.52, 5.28, 39.98], [5.25, 3.39, 37.83], [5.26, 0.57, 37.82], [2.68, 5.28, 37.83], [1.43, 3.38, 35.71], [3.96, 4.33, 35.69], [3.97, 1.54, 35.7], [5.22, 3.37, 33.57], [5.24, 0.62, 33.49], [2.63, 5.32, 33.54], [1.36, 3.36, 31.41], [4.0, 4.3, 31.58], [3.9, 1.66, 31.33], [4.09, 7.05, 52.71], [6.62, 7.99, 52.66], [1.45, 9.0, 53.03], [0.13, 7.12, 50.76], [0.14, 4.32, 50.72], [5.23, 9.03, 50.69], [3.98, 7.13, 48.56], [6.54, 8.05, 48.55], [6.52, 5.28, 48.57], [0.14, 7.13, 46.43], [0.14, 4.31, 46.42], [5.24, 9.02, 46.43], [6.53, 10.87, 44.28], [6.54, 8.05, 44.27], [6.52, 5.28, 44.28], [0.14, 7.13, 42.13], [2.7, 8.05, 42.12], [5.24, 9.02, 42.13], [3.97, 7.13, 39.98], [6.54, 8.05, 39.97], [1.4, 9.02, 39.98], [0.14, 7.13, 37.83], [0.14, 4.31, 37.82], [5.24, 9.02, 37.83], [3.99, 7.15, 35.66], [6.52, 8.06, 35.67], [6.51, 5.27, 35.71], [0.09, 7.06, 33.58], [0.15, 4.26, 33.63], [5.27, 9.07, 33.43], [4.03, 7.06, 31.36], [6.56, 7.95, 31.43], [6.52, 5.15, 31.47]], "relaxed_positions_A": [[0.95, 2.08, 7.45], [2.87, 0.43, 8.14], [2.87, 4.95, 8.19], [0.96, 9.77, 9.26], [0.95, 3.83, 9.38], [2.87, 7.6, 10.13], [2.87, 1.31, 10.41], [0.95, 6.25, 11.16], [0.95, 10.8, 11.5], [2.87, 9.02, 12.18], [0.96, 3.47, 13.18], [2.88, 5.22, 13.83], [2.88, 0.68, 14.1], [0.96, 6.98, 14.95], [0.96, 1.95, 15.2], [2.88, 9.27, 15.85], [2.88, 4.24, 16.1], [0.96, 10.54, 16.94], [0.96, 6.0, 17.22], [2.88, 7.75, 17.87], [0.96, 2.14, 18.9], [2.88, 0.39, 19.55], [2.88, 4.93, 19.82], [0.96, 9.85, 20.67], [0.96, 3.66, 20.92], [2.88, 7.56, 21.57], [2.88, 1.37, 21.82], [0.96, 6.29, 22.67], [0.96, 10.83, 22.94], [2.88, 9.08, 23.59], [0.88, 3.57, 24.56], [2.85, 5.31, 25.24], [2.84, 0.61, 25.59], [0.93, 7.0, 26.42], [0.95, 2.02, 26.45], [1.59, 11.02, 29.02], [2.84, 4.18, 27.51], [0.13, 1.7, 29.96], [0.94, 6.16, 28.77], [2.68, 7.96, 29.44], [4.79, 2.08, 7.45], [6.71, 0.43, 8.14], [6.71, 4.95, 8.19], [4.79, 9.77, 9.26], [4.79, 3.83, 9.38], [6.71, 7.6, 10.13], [6.71, 1.31, 10.41], [4.79, 6.25, 11.16], [4.79, 10.8, 11.5], [6.71, 9.02, 12.18], [4.8, 3.47, 13.18], [6.72, 5.22, 13.83], [6.72, 0.68, 14.1], [4.8, 6.98, 14.95], [4.8, 1.95, 15.2], [6.72, 9.27, 15.85], [6.72, 4.24, 16.1], [4.8, 10.54, 16.94], [4.8, 6.0, 17.22], [6.72, 7.75, 17.87], [4.8, 2.14, 18.9], [6.72, 0.39, 19.55], [6.72, 4.93, 19.82], [4.8, 9.85, 20.67], [4.8, 3.66, 20.92], [6.72, 7.56, 21.57], [6.72, 1.37, 21.82], [4.8, 6.29, 22.67], [4.8, 10.83, 22.94], [6.72, 9.08, 23.59], [4.76, 3.53, 24.64], [6.68, 5.46, 25.33], [6.69, 0.66, 25.57], [4.7, 7.0, 26.38], [4.73, 1.98, 26.61], [6.91, 9.66, 27.65], [6.65, 4.31, 27.6], [5.1, 10.73, 28.84], [4.73, 5.72, 28.47], [6.58, 7.7, 29.33], [6.69, 10.78, 52.72], [1.55, 0.5, 52.67], [4.05, 1.5, 53.04], [2.74, 10.85, 50.77], [2.74, 8.04, 50.73], [0.16, 1.53, 50.7], [6.58, 10.85, 48.56], [1.47, 0.55, 48.56], [1.45, 9.0, 48.58], [2.74, 10.85, 46.44], [2.75, 8.04, 46.43], [0.17, 1.52, 46.44], [1.46, 3.37, 44.29], [1.47, 0.56, 44.28], [1.45, 9.0, 44.29], [2.74, 10.85, 42.14], [5.3, 0.56, 42.13], [0.17, 1.52, 42.14], [6.58, 10.85, 39.99], [1.47, 0.56, 39.98], [4.01, 1.52, 39.99], [2.74, 10.85, 37.84], [2.75, 8.04, 37.83], [0.17, 1.52, 37.84], [6.57, 10.84, 35.68], [1.48, 0.56, 35.71], [1.46, 9.01, 35.68], [2.83, 10.93, 33.55], [2.78, 8.06, 33.53], [0.15, 1.46, 33.58], [6.37, 11.02, 30.94], [1.42, 0.51, 31.44], [1.26, 9.1, 31.69], [1.57, 3.3, 52.72], [4.11, 4.24, 52.67], [6.61, 5.24, 53.04], [5.3, 3.37, 50.77], [5.3, 0.56, 50.73], [2.71, 5.27, 50.7], [1.46, 3.37, 48.56], [4.03, 4.29, 48.56], [4.0, 1.52, 48.58], [5.3, 3.37, 46.44], [5.3, 0.56, 46.43], [2.73, 5.26, 46.44], [4.02, 7.11, 44.29], [4.02, 4.3, 44.28], [4.01, 1.52, 44.29], [5.3, 3.37, 42.14], [0.19, 4.3, 42.13], [2.73, 5.26, 42.14], [1.46, 3.37, 39.99], [4.02, 4.3, 39.98], [6.57, 5.26, 39.99], [5.3, 3.37, 37.84], [5.3, 0.56, 37.83], [2.73, 5.26, 37.84], [1.49, 3.36, 35.7], [4.01, 4.31, 35.69], [4.02, 1.52, 35.7], [5.29, 3.35, 33.56], [5.3, 0.59, 33.51], [2.71, 5.31, 33.53], [1.45, 3.34, 31.45], [4.03, 4.34, 31.55], [3.96, 1.65, 31.34], [4.13, 7.04, 52.72], [6.67, 7.98, 52.67], [1.49, 8.98, 53.04], [0.18, 7.11, 50.77], [0.18, 4.3, 50.73], [5.27, 9.01, 50.7], [4.02, 7.11, 48.56], [6.59, 8.03, 48.56], [6.56, 5.26, 48.58], [0.18, 7.11, 46.44], [0.19, 4.3, 46.43], [5.29, 9.0, 46.44], [6.58, 10.85, 44.29], [6.58, 8.04, 44.28], [6.57, 5.26, 44.29], [0.18, 7.11, 42.14], [2.75, 8.04, 42.13], [5.29, 9.0, 42.14], [4.02, 7.11, 39.99], [6.58, 8.04, 39.98], [1.45, 9.0, 39.99], [0.18, 7.11, 37.84], [0.19, 4.3, 37.83], [5.29, 9.0, 37.84], [4.04, 7.13, 35.67], [6.57, 8.04, 35.69], [6.56, 5.23, 35.72], [0.14, 7.01, 33.62], [0.23, 4.23, 33.62], [5.33, 9.05, 33.47], [4.13, 7.08, 31.36], [6.62, 7.95, 31.48], [6.61, 5.14, 31.47]], "largest_force_eV_per_A": 0.066}, "notes_on_the_results": {"warnings": ["In the slab of ScNiBi, the elements' potentials have shifted from the bulk's by amounts that differ by 0.25 eV, and their mean places its edges.", "The joined cell has rearranged, moving an atom of S in Sb₂S₃ by 3.0 Å, and another search could end elsewhere.", "The crystals have begun to react or mix, and the values include that. These atoms have lost at least half of their shortest bonds to their own crystal, and are bonded to the other: 1 S of Sb₂S₃ (from Sb to Ni) and 1 S of Sb₂S₃ (from Sb to Sc)."]}, "run_times": ["structure search with the learned potential PET-MAD and D3 (179 atoms): 566 s on 16 vCPUs (AMD EPYC).", "r²SCAN+rVV10 potentials and edges of a bulk crystal in our DFT code, 2 runs (3 to 20 atoms): 6 to 10 s each on 16 vCPUs (AMD EPYC).", "HSE06 band edges of a bulk crystal in our DFT code, 2 runs (3 to 20 atoms): 7 to 18 s each on 16 vCPUs (AMD EPYC).", "r²SCAN+rVV10 relaxation of a slab in our DFT code, 3 runs (80 to 179 atoms): 66 to 1,283 s each on 16 vCPUs (AMD EPYC).", "r²SCAN+rVV10 single point of a slab in our DFT code, 3 runs (80 to 179 atoms): 38 to 459 s each on 16 vCPUs (AMD EPYC)."]}